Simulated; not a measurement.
{"material": "Pm-3m Rb₃AuO(110) on Pbca ZnAs(010)", "family": "junctions of semiconductors and insulators", "design": {"substrate": "ZnAs", "film": "Rb3AuO", "fit": 1}, "method": "One abrupt interface between two stoichiometric slabs in vacuum, at 0 K, with the film strained to the substrate. Indices are on the axes of each space group's standard setting. Each crystal was relaxed beforehand in r²SCAN+rVV10 in VASP. The learned potential PET-MAD ranked its faces and endings, and with D3 chose the arrangement, and but for magnetic metals and some other magnets set the film's thinning and inner displacements and each slab's far face, which DFT holds as they are. r²SCAN+rVV10 in our DFT code (PAW, 480 eV, dipole correction) relaxed up to 6 Å on each side of the interface, and the same atoms of each slab alone, for up to three pairs of endings. The values are those of the pair with the highest work of separation less the cost of its two cuts, which is the potential's less what the bare slabs gain in DFT. Band edges are those of the unstrained bulk crystals in HSE06, plus any spin–orbit shift, lined up by the atoms' potentials in each slab's middle, and followed to the interface along any field there. The spin–orbit shifts of Rb₃AuO are HSE06's own, on that build. They're how far the whole zone's edges move, against the mean potential, when the coupling is turned on. The spin–orbit shifts of ZnAs are from r²SCAN in VASP.", "check_against_measurements": {"summary": "The valence offsets were compared with published measurements on 103 pairs, whatever face was measured, and the conduction offsets on 40, many of them derived from measured gaps. They were 0.91 and 0.93 eV off (root mean square). Half of the valence offsets were within 0.38 eV, but 19 missed by over 1 eV, and the worst by 3.9 eV. Sorted afterwards, those with a face that is said to be made neutral by a partly filled plane, or with a warning of a field, did no better than predicting no change, and those with a gap of over 6 eV were about 1.2 eV off. The work and the dipole are unchecked. About a fifth of the library was added after this comparison: most of its magnets, ordered alloys and semimetals, every crystal of over 24 atoms, and those with Pr, Nd or a noble gas.", "properties": {"valence offset": {"bar": "missed, with a mean error in a change of 0.92 eV, against a bar of 0.35 and 1.76 for predicting no change", "least_change_taken_as_resolved": "0.95 eV"}, "conduction offset": {"bar": "missed, with a mean error in a change of 0.70 eV, against a bar of 0.35 and 1.42 for predicting no change", "least_change_taken_as_resolved": "0.95 eV"}}}, "warnings": ["Nothing tests how far the two crystals would react in time, or whether this interface could be grown. Other faces, endings or oxygen contents can give very different values."], "caution": "Some of these results are doubtful; see the notes after them.", "substrate": {"formula": "ZnAs", "space_group": "Pbca", "lattice_lengths_A": [5.661, 7.215, 7.531], "face": "(010)", "cells_in_the_ending": 1, "outer_planes_before_relaxing": "Zn₂, As₂ at 0.3 Å, As₂ at 1.4 Å, Zn₂ at 1.7 Å", "on_the_relaxed_bare_face": "each element's outermost atom lies at a depth of 0.0 Å for As and 0.7 Å for Zn", "hse06_gap_eV": 0.91, "r2scan_rvv10_gap_without_spin_orbit_coupling_eV": 0.78, "spin_orbit_coupling_included": true, "bare_ionisation_energy_eV": 4.87, "bare_electron_affinity_eV": 3.96}, "film": {"formula": "Rb3AuO", "space_group": "Pm-3m", "lattice_lengths_A": [5.462, 5.462, 5.462], "face": "(110)", "cells_in_the_ending": 1, "outer_planes_before_relaxing": "Rb, RbAuO at 1.9 Å (the cut goes through a plane of Rb₂, and leaves it partly filled, with Rb)", "on_the_relaxed_bare_face": "each element's outermost atom lies at a depth of 0.0 Å for Rb, 1.4 Å for O and 1.7 Å for Au", "note": "The lattice lengths are the unstrained crystal's, and the bare levels the strained film's.", "hse06_gap_eV": 0.95, "r2scan_rvv10_gap_without_spin_orbit_coupling_eV": 0.21, "spin_orbit_coupling_included": true, "bare_ionisation_energy_eV": 1.99, "bare_electron_affinity_eV": 1.04}, "fit": "1 cell of Rb₃AuO(110) on 1 of ZnAs(010), with [001] along [100], in 42.6 Å² and 86 atoms; the film is strained by +3.6% and −2.5% in the plane and +0.7% along its normal", "values": {"valence_offset_eV": null, "conduction_offset_eV": null, "work_of_separation_J_per_m2": 0.37, "shortest_distance_across_A": 3.45, "interface_dipole_eV": null, "alignment": null}, "standard_errors": {"valence_offset_eV": null, "conduction_offset_eV": null, "interface_dipole_eV": null}, "definitions": {"valence_offset_eV": "The film's valence edge less the substrate's.", "conduction_offset_eV": "The film's conduction edge less the substrate's.", "work_of_separation_J_per_m2": "The energy to part the interface into two relaxed slabs, with the film still strained.", "shortest_distance_across_A": "The shortest distance between an atom of the substrate and one of the film.", "interface_dipole_eV": "How far joining raises the film's levels against the substrate's, from where a common vacuum level puts them.", "standard_errors": "Rough allowances for tied endings, a field in a slab, charge in r²SCAN's bands or a semimetal's gap on the k-mesh. They aren't statistical, and leave out the method's own error."}, "search": ["the learned potential PET-MAD, with D3's dispersion, relaxed 32 placings, and has a work of separation of 0.50 J/m² for this one", "ZnAs ends, before relaxing and in one cell of its face, in Zn₂, As₂ at 0.3 Å, As₂ at 1.4 Å, Zn₂ at 1.7 Å", "Rb₃AuO ends, before relaxing and in one cell of its face, in Rb, RbAuO at 1.9 Å (the cut goes through a plane of Rb₂, and leaves it partly filled, with Rb)"], "other_endings": [], "bonding": "shortest distance across 3.45 Å (Rb–Zn, the film's atom first); contacts within 1.17 times their covalent radii and 0.7 Å of both atoms' shortest: Rb–Zn 2.3 per nm² at 3.45 Å, Rb–As 11.7 per nm² at 3.55–3.81 Å", "structure": {"cell_A": [[5.661, 0.0, 0.0], [0.0, 7.531, 0.0], [0.0, 0.0, 61.44]], "symbols": "Zn Zn As As As As Zn Zn Zn Zn As As As As Zn Zn Zn Zn As As As As Zn Zn Zn Zn As As As As Zn Zn Zn Zn As As As As Zn Zn Zn Zn As As As As Zn Zn Zn Zn As As As As Zn Zn Rb Rb Au O Rb Rb Rb Au O Rb Rb Rb Au O Rb Rb Rb Au O Rb Rb Rb Au O Rb Rb Rb Au O Rb", "substrate_atoms": 56, "positions_from_the_learned_potential_A": [[0.41, 6.59, 7.6], [3.24, 4.71, 7.6], [2.03, 0.74, 6.91], [4.86, 3.02, 6.91], [3.62, 6.97, 8.26], [0.79, 4.32, 8.26], [5.6, 1.32, 8.55], [2.77, 2.43, 8.55], [2.65, 6.54, 10.48], [5.48, 4.75, 10.48], [0.79, 0.77, 10.79], [3.62, 3.0, 10.79], [4.88, 6.77, 11.83], [2.05, 4.53, 11.83], [3.05, 1.0, 12.14], [0.22, 2.76, 12.14], [0.22, 6.53, 14.07], [3.05, 4.77, 14.07], [2.05, 0.76, 14.37], [4.88, 3.0, 14.37], [3.61, 6.77, 15.44], [0.78, 4.53, 15.44], [5.44, 1.0, 15.74], [2.61, 2.76, 15.74], [2.61, 6.53, 17.68], [5.44, 4.77, 17.68], [0.78, 0.76, 17.98], [3.61, 3.0, 17.98], [4.88, 6.77, 19.05], [2.05, 4.53, 19.05], [3.05, 1.0, 19.35], [0.22, 2.76, 19.35], [0.22, 6.53, 21.29], [3.05, 4.77, 21.29], [2.05, 0.76, 21.59], [4.88, 3.0, 21.59], [3.61, 6.77, 22.66], [0.78, 4.53, 22.66], [5.44, 1.0, 22.96], [2.61, 2.76, 22.96], [2.61, 6.53, 24.89], [5.44, 4.77, 24.89], [0.78, 0.76, 25.19], [3.61, 3.0, 25.19], [4.86, 6.76, 26.23], [2.04, 4.53, 26.24], [3.01, 0.98, 26.53], [0.19, 2.78, 26.54], [5.63, 6.22, 28.49], [2.87, 5.22, 28.45], [2.01, 0.56, 28.77], [4.86, 3.18, 28.76], [3.61, 6.84, 30.18], [0.81, 4.52, 30.04], [5.28, 0.96, 29.49], [2.4, 2.87, 29.22], [3.89, 7.5, 54.53], [1.07, 2.46, 53.11], [1.06, 6.19, 52.78], [3.89, 2.01, 53.08], [3.89, 4.28, 51.46], [3.91, 0.55, 50.81], [1.07, 5.85, 49.22], [1.07, 2.09, 49.22], [3.9, 5.85, 49.22], [3.9, 0.2, 47.27], [3.9, 3.97, 47.27], [1.07, 2.09, 45.33], [1.07, 5.85, 45.33], [3.9, 2.09, 45.33], [3.9, 3.97, 43.38], [3.9, 0.2, 43.38], [1.07, 5.85, 41.44], [1.07, 2.09, 41.44], [3.9, 5.85, 41.44], [3.9, 0.2, 39.49], [3.9, 3.97, 39.49], [1.07, 2.09, 37.55], [1.07, 5.85, 37.55], [3.9, 2.09, 37.55], [3.91, 4.3, 35.88], [3.89, 0.56, 35.22], [1.08, 6.29, 33.24], [1.03, 2.47, 33.99], [3.92, 5.84, 33.76], [3.83, 3.77, 32.28]], "relaxed_positions_A": [[0.41, 6.59, 7.6], [3.24, 4.71, 7.6], [2.03, 0.74, 6.91], [4.86, 3.02, 6.91], [3.62, 6.97, 8.26], [0.79, 4.32, 8.26], [5.6, 1.32, 8.55], [2.77, 2.43, 8.55], [2.65, 6.54, 10.48], [5.48, 4.75, 10.48], [0.79, 0.77, 10.79], [3.62, 3.0, 10.79], [4.88, 6.77, 11.83], [2.05, 4.53, 11.83], [3.05, 1.0, 12.14], [0.22, 2.76, 12.14], [0.22, 6.53, 14.07], [3.05, 4.77, 14.07], [2.05, 0.76, 14.37], [4.88, 3.0, 14.37], [3.61, 6.77, 15.44], [0.78, 4.53, 15.44], [5.44, 1.0, 15.74], [2.61, 2.76, 15.74], [2.61, 6.53, 17.68], [5.44, 4.77, 17.68], [0.78, 0.76, 17.98], [3.61, 3.0, 17.98], [4.88, 6.77, 19.05], [2.05, 4.53, 19.05], [3.05, 1.0, 19.35], [0.22, 2.76, 19.35], [0.22, 6.53, 21.29], [3.05, 4.77, 21.29], [2.05, 0.76, 21.59], [4.88, 3.0, 21.59], [3.61, 6.77, 22.66], [0.78, 4.53, 22.66], [5.44, 1.0, 22.96], [2.61, 2.76, 22.96], [2.61, 6.53, 24.89], [5.44, 4.77, 24.89], [0.78, 0.76, 25.19], [3.61, 3.0, 25.19], [4.86, 6.76, 26.24], [2.05, 4.54, 26.25], [3.01, 0.99, 26.55], [0.2, 2.78, 26.55], [5.61, 6.2, 28.51], [2.89, 5.2, 28.49], [2.01, 0.55, 28.79], [4.87, 3.17, 28.78], [3.62, 6.84, 30.22], [0.84, 4.51, 30.07], [5.3, 0.95, 29.55], [2.42, 2.84, 29.28], [3.89, 7.5, 54.5], [1.07, 2.47, 53.08], [1.06, 6.2, 52.75], [3.89, 2.02, 53.05], [3.89, 4.28, 51.43], [3.91, 0.55, 50.78], [1.07, 5.85, 49.19], [1.07, 2.09, 49.19], [3.9, 5.85, 49.19], [3.9, 0.21, 47.24], [3.9, 3.97, 47.24], [1.07, 2.09, 45.3], [1.07, 5.85, 45.3], [3.9, 2.09, 45.3], [3.9, 3.97, 43.35], [3.9, 0.21, 43.35], [1.07, 5.85, 41.41], [1.07, 2.09, 41.41], [3.9, 5.85, 41.41], [3.9, 0.21, 39.46], [3.9, 3.97, 39.46], [1.07, 2.09, 37.52], [1.07, 5.85, 37.52], [3.9, 2.09, 37.52], [3.92, 4.31, 35.89], [3.89, 0.58, 35.19], [1.08, 6.3, 33.28], [1.03, 2.46, 33.99], [3.94, 5.84, 33.75], [3.83, 3.76, 32.29]], "largest_force_eV_per_A": 0.033}, "notes_on_the_results": {"warnings": ["Rb₃AuO's bare levels, and so the dipole, are those of its partly filled plane, and may be far from a real surface's. So may the line-up, where the crystals hardly bond.", "The comparison with measurements had no search of the whole zone, and took every spin–orbit shift from r²SCAN, so it doesn't test how the edges of ZnAs and Rb₃AuO are found here."], "why_null": "Values of valence_offset_eV, conduction_offset_eV, interface_dipole_eV and alignment that aren't known to be sound are left out."}, "run_times": ["structure search with the learned potential PET-MAD and D3 (86 atoms): 152 s on 16 vCPUs (Intel Xeon).", "r²SCAN+rVV10 potentials and edges of a bulk crystal in our DFT code, 2 runs (5 to 16 atoms): 7 to 10 s each on 16 vCPUs (AMD EPYC, Intel Xeon).", "HSE06 band edges of a bulk crystal in our DFT code, 2 runs (5 to 16 atoms): 9 to 13 s each on 16 vCPUs (AMD EPYC).", "r²SCAN+rVV10 relaxation of a slab in our DFT code, 3 runs (30 to 86 atoms): 26 to 374 s each on 16 vCPUs (AMD EPYC, Intel Xeon).", "r²SCAN+rVV10 single point of a slab in our DFT code, 3 runs (30 to 86 atoms): 38 to 240 s each on 16 vCPUs (AMD EPYC, Intel Xeon).", "HSE06 band edges of ZnAs, at listed points and over the zone, in our DFT code (16 atoms): 15 s on 16 vCPUs (AMD EPYC).", "HSE06 band edges of Rb₃AuO, at listed points and over the zone, in our DFT code (5 atoms): 11 s on 16 vCPUs (AMD EPYC).", "HSE06 band edges of Rb₃AuO over the zone, without and with spin–orbit coupling, each started from r²SCAN, in our DFT code (5 atoms): 58 s on 16 vCPUs (Intel Xeon)."]}